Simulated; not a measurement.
{"material": "amorphous La₄₆Si₃₉Ta₁₅ oxynitride with 39% N", "family": "silicate, aluminate and oxynitride glasses", "design": {"Al": 0, "Mg": 0, "Sr": 0, "La": 46, "Y": 0, "Sc": 0, "Ta": 15, "Ti": 0, "nitrogen": 39}, "nominal_atomic_percent": {"La": 18.08, "Si": 15.33, "Ta": 5.9, "O": 37.02, "N": 23.67}, "method": "One small cell of this glass, which a learned potential quenched from the melt. r²SCAN in the DFT code relaxed the atoms without spin, in a cell whose volume the potential had set, and HSE06 was run on the result. A gap lies between a cell's highest filled and lowest empty levels at Γ, so tail and defect states count. The formation energy is from the elements' crystals and O₂ and N₂ molecules, with no correction. The quench is many orders of magnitude faster than any real melt's, and the glass has no hydrogen or pores, so a deposited film may be denser or lighter. This composition may crystallise, unmix or lose nitrogen when it is really melted.", "check_against_measurements": "None of these values has been checked against measurements.", "atoms_in_the_cell": {"La": 15, "N": 19, "O": 30, "Si": 13, "Ta": 4}, "shows_crystalline_order": false, "formation_energy_ev_per_atom": -2.528, "r2scan_gap_ev": 2.813, "hse06_gap_ev": 3.646, "relaxation": {"converged": true, "steps": 11, "energy_change_ev": -0.333, "largest_force_left_ev_per_angstrom": 0.068}, "structure_from_the_learned_potential": {"cubic_cell_side_angstrom": 10.617, "positions_angstrom": {"La": [[2.144, 8.088, 2.952], [0.696, 3.351, 9.341], [6.088, 7.835, 2.023], [5.162, 7.513, 6.713], [4.231, 0.704, 3.105], [7.873, 2.889, 4.877], [0.419, 0.505, 4.674], [10.309, 8.068, 10.473], [8.6, 5.276, 8.002], [1.418, 6.183, 6.772], [3.24, 9.488, 10.116], [1.222, 4.151, 3.419], [7.041, 0.559, 10.053], [9.309, 6.686, 4.101], [4.789, 4.016, 7.763]], "N": [[2.054, 0.493, 6.97], [2.501, 1.484, 10.471], [10.199, 1.362, 7.817], [7.199, 1.859, 7.346], [7.722, 2.401, 0.915], [6.089, 0.347, 4.776], [3.7, 6.47, 9.031], [9.407, 4.776, 10.07], [4.565, 3.032, 1.16], [9.258, 1.034, 2.88], [8.737, 0.308, 5.619], [4.567, 9.918, 7.139], [3.58, 4.964, 2.983], [6.175, 3.644, 3.341], [4.202, 2.123, 6.055], [2.385, 4.794, 0.363], [7.342, 8.513, 5.922], [8.263, 10.119, 8.333], [5.241, 5.503, 0.693]], "O": [[0.058, 9.418, 6.806], [6.192, 5.992, 8.628], [1.682, 10.043, 1.368], [7.769, 9.34, 3.433], [1.004, 9.757, 9.189], [5.499, 8.053, 10.328], [1.58, 2.564, 5.231], [5.739, 6.689, 4.098], [10.324, 9.119, 3.13], [9.905, 3.642, 1.886], [4.285, 9.011, 2.515], [6.342, 4.495, 5.953], [2.488, 3.27, 7.698], [2.801, 10.118, 4.652], [9.423, 4.473, 4.494], [1.77, 1.72, 2.59], [10.542, 1.517, 0.584], [3.869, 5.405, 5.918], [2.255, 7.567, 0.548], [0.005, 4.529, 7.473], [8.844, 7.535, 8.729], [4.861, 0.439, 0.592], [7.818, 5.343, 1.71], [8.55, 9.58, 1.014], [1.033, 6.414, 4.291], [2.774, 8.219, 6.389], [9.664, 6.937, 6.363], [1.045, 6.518, 9.17], [10.185, 6.323, 1.704], [4.982, 2.062, 9.217]], "Si": [[0.62, 0.006, 7.851], [3.8, 4.614, 1.285], [8.642, 0.847, 7.298], [1.469, 1.034, 1.122], [9.337, 5.052, 1.072], [7.465, 9.96, 4.984], [2.365, 6.261, 10.11], [2.537, 2.151, 6.505], [5.197, 6.483, 9.867], [9.294, 2.103, 1.563], [3.04, 9.827, 6.294], [9.037, 9.983, 2.526], [4.133, 1.865, 10.614]], "Ta": [[5.562, 0.897, 6.549], [5.023, 4.985, 4.351], [8.86, 8.645, 7.172], [6.476, 3.832, 1.487]]}}, "structure_relaxed_by_dft": {"cubic_cell_side_angstrom": 10.617, "positions_angstrom": {"La": [[2.075, 8.168, 2.981], [0.682, 3.373, 9.321], [6.067, 7.801, 2.012], [5.138, 7.519, 6.768], [4.282, 0.821, 3.111], [7.88, 2.883, 4.885], [0.409, 0.551, 4.749], [10.278, 8.171, 10.413], [8.584, 5.302, 7.959], [1.376, 6.216, 6.758], [3.254, 9.454, 10.212], [1.212, 4.163, 3.386], [7.064, 0.589, 9.982], [9.266, 6.643, 4.063], [4.813, 4.01, 7.796]], "N": [[2.072, 0.514, 6.921], [2.528, 1.451, 10.481], [10.248, 1.379, 7.72], [7.186, 1.726, 7.36], [7.706, 2.389, 0.956], [6.114, 0.376, 4.762], [3.666, 6.596, 9.105], [9.326, 4.691, 10.029], [4.57, 3.024, 1.148], [9.259, 1.05, 2.916], [8.742, 0.132, 5.69], [4.586, 9.944, 7.117], [3.613, 4.866, 3.004], [6.172, 3.577, 3.379], [4.218, 2.164, 5.998], [2.381, 4.805, 0.362], [7.281, 8.497, 5.987], [8.43, 10.099, 8.424], [5.23, 5.514, 0.707]], "O": [[0.128, 9.392, 6.815], [6.145, 5.99, 8.629], [1.57, 10.044, 1.348], [7.753, 9.313, 3.445], [1.058, 9.795, 9.178], [5.581, 8.054, 10.349], [1.604, 2.612, 5.229], [5.74, 6.62, 4.098], [10.306, 9.139, 3.24], [9.901, 3.651, 1.868], [4.262, 9.024, 2.408], [6.377, 4.464, 5.961], [2.534, 3.27, 7.692], [2.825, 10.161, 4.613], [9.451, 4.433, 4.466], [1.762, 1.732, 2.574], [10.521, 1.533, 0.578], [3.879, 5.436, 5.948], [2.149, 7.575, 0.604], [0.005, 4.532, 7.447], [8.814, 7.534, 8.681], [4.916, 0.438, 0.597], [7.786, 5.306, 1.719], [8.61, 9.58, 1.061], [1.036, 6.408, 4.219], [2.8, 8.243, 6.325], [9.699, 6.977, 6.303], [1.001, 6.495, 9.191], [10.104, 6.338, 1.637], [5.01, 2.047, 9.22]], "Si": [[0.664, 0.014, 7.832], [3.795, 4.605, 1.279], [8.676, 0.805, 7.322], [1.45, 1.046, 1.109], [9.291, 5.045, 1.021], [7.424, 9.897, 4.992], [2.317, 6.289, 10.137], [2.555, 2.178, 6.487], [5.186, 6.51, 9.882], [9.298, 2.111, 1.588], [3.074, 9.85, 6.253], [9.044, 9.996, 2.579], [4.158, 1.835, 10.61]], "Ta": [[5.541, 0.91, 6.529], [4.999, 4.954, 4.414], [8.891, 8.664, 7.14], [6.469, 3.787, 1.538]]}}, "run_times": ["a learned potential's quench at 7 K/ps in LAMMPS, 4 melts to a run, 4 runs (399 to 402 atoms): 2,717 to 3,139 s each on 4 vCPUs (AMD EPYC, Intel Xeon).", "a learned potential's quench of 6 small cells in LAMMPS (79 atoms): 207 s on 4 vCPUs (AMD EPYC).", "r²SCAN relaxation, 6 runs (79 to 81 atoms): 49 to 252 s each on 16 vCPUs (AMD EPYC, Intel Xeon).", "r²SCAN single point, 6 runs (79 to 81 atoms): 7 to 21 s each on 16 vCPUs (AMD EPYC, Intel Xeon).", "HSE06 single point, 6 runs (79 to 81 atoms): 16 to 39 s each on 16 vCPUs (AMD EPYC, Intel Xeon)."]}